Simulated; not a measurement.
{"series": "The (001) films of MoSi2 (C11b) with both faces ending in Si that, as cut, lies 1.29 Å above the next layer, of Mo, with H on the upper face", "what_changes": "the thickness", "about": "These values are gathered from the members' own records, and the series may have further members that aren't given here. A pair of members is compared in the methods that have both. The methods disagree on it if two put it in opposite orders, each by more than any stated margin, and it's otherwise too close to tell if one is within that margin. Signs are counted likewise. A percentage is null where the mean size is within the margin. Agreement between methods doesn't show that they're right.", "quantities": [{"quantity": "the ballistic conductance per area along [010], in 1/(fΩ m²)", "methods_and_checks": ["Plane-wave DFT in VASP, for perfect, free-standing cuts through the crystal, relaxed in r²SCAN, and scaled to each other method's lattice. The cover has one atom in each repeat of the bare film, or 9.7 per nm². It's perfectly ordered, so it changes the bands but scatters nothing. Its atoms lie 3.2 Å apart, in rows that are 3.2 Å apart and run at 0° to [010] and 45° to [110]. Sizes are nominal. The ballistic conductance counts the open channels at 300 K, and isn't a resistivity. It hasn't been checked against measurements."], "members": [{"member": "0.78 nm, of Mo2HSi4", "note": "Of the bare film. In r²SCAN, PBEsol and RPBE the conductance changes by over half within 0.1 eV of the chemical potential, so a small error in the levels would move it much.", "r²SCAN": 0.579, "PBEsol": 0.743, "RPBE": 0.692}, {"member": "1.17 nm, of Mo3HSi6", "r²SCAN": 0.346, "PBEsol": 0.384, "RPBE": 0.361}], "agreement": {"margin": 0.003, "all methods": {"on_each_member's_sign": {"agree": 2, "disagree": 0}, "on_each_pair's_order": {"agree": 1, "disagree": 0}}, "PBEsol against r²SCAN": {"on_each_member's_sign": {"agree": 2, "disagree": 0}, "on_each_pair's_order": {"agree": 1, "disagree": 0}, "mean_difference": 0.101, "mean_absolute_difference_as_percent_of_the_mean_size": 21.8, "mean_absolute_difference_in_changes_between_members_as_percent_of_their_mean_size": 54.1}, "RPBE against r²SCAN": {"on_each_member's_sign": {"agree": 2, "disagree": 0}, "on_each_pair's_order": {"agree": 1, "disagree": 0}, "mean_difference": 0.064, "mean_absolute_difference_as_percent_of_the_mean_size": 13.8, "mean_absolute_difference_in_changes_between_members_as_percent_of_their_mean_size": 42.1}}}, {"quantity": "the ballistic conductance per area along [110], in 1/(fΩ m²)", "methods_and_checks": ["Plane-wave DFT in VASP, for perfect, free-standing cuts through the crystal, relaxed in r²SCAN, and scaled to each other method's lattice. The cover has one atom in each repeat of the bare film, or 9.7 per nm². It's perfectly ordered, so it changes the bands but scatters nothing. Its atoms lie 3.2 Å apart, in rows that are 3.2 Å apart and run at 0° to [010] and 45° to [110]. Sizes are nominal. The ballistic conductance counts the open channels at 300 K, and isn't a resistivity. It hasn't been checked against measurements."], "members": [{"member": "0.78 nm, of Mo2HSi4", "note": "Of the bare film. In r²SCAN, PBEsol and RPBE the conductance changes by over half within 0.1 eV of the chemical potential, so a small error in the levels would move it much.", "r²SCAN": 0.572, "PBEsol": 0.712, "RPBE": 0.661}, {"member": "1.17 nm, of Mo3HSi6", "r²SCAN": 0.359, "PBEsol": 0.398, "RPBE": 0.372}], "agreement": {"margin": 0.003, "all methods": {"on_each_member's_sign": {"agree": 2, "disagree": 0}, "on_each_pair's_order": {"agree": 1, "disagree": 0}}, "PBEsol against r²SCAN": {"on_each_member's_sign": {"agree": 2, "disagree": 0}, "on_each_pair's_order": {"agree": 1, "disagree": 0}, "mean_difference": 0.0895, "mean_absolute_difference_as_percent_of_the_mean_size": 19.2, "mean_absolute_difference_in_changes_between_members_as_percent_of_their_mean_size": 47.4}, "RPBE against r²SCAN": {"on_each_member's_sign": {"agree": 2, "disagree": 0}, "on_each_pair's_order": {"agree": 1, "disagree": 0}, "mean_difference": 0.051, "mean_absolute_difference_as_percent_of_the_mean_size": 11.0, "mean_absolute_difference_in_changes_between_members_as_percent_of_their_mean_size": 35.7}}}, {"quantity": "the adsorption energy over half a molecule, in eV", "methods_and_checks": ["Plane-wave DFT in VASP, for perfect, free-standing cuts through the crystal, relaxed in r²SCAN, and scaled to each other method's lattice. The cover has one atom in each repeat of the bare film, or 9.7 per nm². It's perfectly ordered, so it changes the bands but scatters nothing. Its atoms lie 3.2 Å apart, in rows that are 3.2 Å apart and run at 0° to [010] and 45° to [110]. Sizes are nominal. The ballistic conductance counts the open channels at 300 K, and isn't a resistivity. It hasn't been checked against measurements."], "members": [{"member": "0.78 nm, of Mo2HSi4", "note": "Of the bare film. In r²SCAN, PBEsol and RPBE the conductance changes by over half within 0.1 eV of the chemical potential, so a small error in the levels would move it much.", "r²SCAN": -0.59, "PBEsol": -0.57, "RPBE": -0.43}, {"member": "1.17 nm, of Mo3HSi6", "r²SCAN": -0.59, "PBEsol": -0.57, "RPBE": -0.44}], "agreement": {"margin": 0.03, "all methods": {"on_each_member's_sign": {"agree": 2, "disagree": 0}, "on_each_pair's_order": {"agree": 0, "disagree": 0, "too_close_to_tell": 1}}, "PBEsol against r²SCAN": {"on_each_member's_sign": {"agree": 2, "disagree": 0}, "on_each_pair's_order": {"agree": 0, "disagree": 0, "too_close_to_tell": 1}, "mean_difference": 0.02, "mean_absolute_difference_as_percent_of_the_mean_size": 3.4, "mean_absolute_difference_in_changes_between_members_as_percent_of_their_mean_size": null}, "RPBE against r²SCAN": {"on_each_member's_sign": {"agree": 2, "disagree": 0}, "on_each_pair's_order": {"agree": 0, "disagree": 0, "too_close_to_tell": 1}, "mean_difference": 0.155, "mean_absolute_difference_as_percent_of_the_mean_size": 26.3, "mean_absolute_difference_in_changes_between_members_as_percent_of_their_mean_size": null}}}]}